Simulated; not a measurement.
{"series": "Adsorption of the carboxylic acids, RCOOH, on amorphous Si₃N₄ with 4.3 NH₂ and 4.3 NH per nm²", "what_changes": "the group R", "about": "These values are gathered from the members' own records, and the series may have further members that aren't given here. A pair of members is compared in the methods that have both. The methods disagree on it if two put it in opposite orders, each by more than any stated margin, and it's otherwise too close to tell if one is within that margin. Signs are counted likewise. A percentage is null where the mean size is within the margin. Agreement between methods doesn't show that they're right.", "quantities": [{"quantity": "adsorption energy, in eV", "methods_and_checks": ["Plane-wave PAW DFT, with one adsorbate in a periodic slab's cell. A learned potential proposed the poses, r²SCAN+rVV10 relaxed the best, and the other functionals took its lowest structure, which they relaxed again on metals and left as it was elsewhere, so another form may be lower in them. Each value is for the lowest structure found in which the adsorbate stays whole, counted from the clean slab and the free adsorbate, and is negative for binding. A member that reacted in every start, or in effect in its lowest structure, is missing. Reactions weren't searched for and no barrier was calculated, so a member with no remark on a lower product may be only metastable too. Members can also differ in their cell, as each one's coverage shows, and unlike surfaces in their slab's thickness and in how fully they're ended."], "members": [{"member": "HCOOH", "note": "0.9 per nm²; hydrogen-bonded; counted from a metastable form of the clean slab; its class is unchecked against measurements", "r²SCAN+rVV10": -1.02, "rev-vdW-DF2": -0.95, "RPBE-D3": -0.92, "HSE06-D3": -1.04, "ωB97M-V": -0.91}, {"member": "AcOH", "note": "0.9 per nm²; hydrogen-bonded; counted from a metastable form of the clean slab; its class is unchecked against measurements", "r²SCAN+rVV10": -1.02, "rev-vdW-DF2": -0.94, "RPBE-D3": -0.94, "HSE06-D3": -1.05, "ωB97M-V": -0.95}, {"member": "EtCOOH", "note": "0.9 per nm²; hydrogen-bonded; counted from a metastable form of the clean slab; its class is unchecked against measurements", "r²SCAN+rVV10": -1.06, "rev-vdW-DF2": -0.97, "RPBE-D3": -0.99, "HSE06-D3": -1.11, "ωB97M-V": -1.0}, {"member": "tBuCOOH", "note": "0.9 per nm²; hydrogen-bonded; counted from a metastable form of the clean slab; its class is unchecked against measurements", "r²SCAN+rVV10": -1.08, "rev-vdW-DF2": -0.99, "RPBE-D3": -1.0, "HSE06-D3": -1.09, "ωB97M-V": -1.03}, {"member": "CF3COOH", "note": "0.9 per nm²; hydrogen-bonded; counted from a metastable form of the clean slab; the search also met a lower product of a reaction, at -2.60 eV in r²SCAN+rVV10; its class is unchecked against measurements", "r²SCAN+rVV10": -1.04, "rev-vdW-DF2": -0.96, "RPBE-D3": -0.93, "HSE06-D3": -1.0, "ωB97M-V": -0.95}], "agreement": {"margin": 0.05, "all methods": {"on_each_member's_sign": {"agree": 5, "disagree": 0}, "on_each_pair's_order": {"agree": 0, "disagree": 0, "too_close_to_tell": 10}}, "rev-vdW-DF2 against r²SCAN+rVV10": {"on_each_member's_sign": {"agree": 5, "disagree": 0}, "on_each_pair's_order": {"agree": 0, "disagree": 0, "too_close_to_tell": 10}, "mean_difference": 0.082, "mean_absolute_difference_as_percent_of_the_mean_size": 7.9, "mean_absolute_difference_in_changes_between_members_as_percent_of_their_mean_size": null}, "RPBE-D3 against r²SCAN+rVV10": {"on_each_member's_sign": {"agree": 5, "disagree": 0}, "on_each_pair's_order": {"agree": 2, "disagree": 0, "too_close_to_tell": 8}, "mean_difference": 0.088, "mean_absolute_difference_as_percent_of_the_mean_size": 8.4, "mean_absolute_difference_in_changes_between_members_as_percent_of_their_mean_size": null}, "HSE06-D3 against r²SCAN+rVV10": {"on_each_member's_sign": {"agree": 5, "disagree": 0}, "on_each_pair's_order": {"agree": 0, "disagree": 0, "too_close_to_tell": 10}, "mean_difference": -0.014, "mean_absolute_difference_as_percent_of_the_mean_size": 2.9, "mean_absolute_difference_in_changes_between_members_as_percent_of_their_mean_size": null}, "ωB97M-V against r²SCAN+rVV10": {"on_each_member's_sign": {"agree": 5, "disagree": 0}, "on_each_pair's_order": {"agree": 2, "disagree": 0, "too_close_to_tell": 8}, "mean_difference": 0.076, "mean_absolute_difference_as_percent_of_the_mean_size": 7.3, "mean_absolute_difference_in_changes_between_members_as_percent_of_their_mean_size": null}}}]}